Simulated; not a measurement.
{"series": "3 layers of H-MoTe₂, stacked as AbA CaC AbA", "what_changes": "the vertical field", "about": "These values are gathered from the members' own records, and the series may have further members that aren't given here. A pair of members is compared in the methods that have both. The methods disagree on it if two put it in opposite orders, each by more than any stated margin, and it's otherwise too close to tell if one is within that margin. Signs are counted likewise. A percentage is null where the mean size is within the margin. Agreement between methods doesn't show that they're right.", "quantities": [{"quantity": "the gap in the stack, in eV", "methods_and_checks": ["Plane-wave PAW DFT in VASP, for free-standing layers with static nuclei, each in its method's own structure. Any values in HSE06 or the RPA are instead single points on the r²SCAN+rVV10 structures. Each layer's type of structure is assumed, and it may never have been made in that form. A stacking's letters are its planes' sites from the bottom, with capitals for the anions and a space between layers. A step is the electrostatic potential in the vacuum above less that below. The response to a field wasn't checked against measurements. The atoms are held."], "members": [{"member": "−2 V/nm", "r²SCAN+rVV10": 0.836, "rev-vdW-DF2": 0.781, "LDA": 0.796, "HSE06": 1.144}, {"member": "−1 V/nm", "r²SCAN+rVV10": 1.006, "rev-vdW-DF2": 0.867, "LDA": 0.847}, {"member": "−0.4 V/nm", "r²SCAN+rVV10": 1.076, "rev-vdW-DF2": 0.899, "LDA": 0.859}, {"member": "0 V/nm", "r²SCAN+rVV10": 1.089, "rev-vdW-DF2": 0.902, "LDA": 0.862, "HSE06": 1.423}, {"member": "+0.4 V/nm", "r²SCAN+rVV10": 1.076, "rev-vdW-DF2": 0.899, "LDA": 0.859}, {"member": "+1 V/nm", "r²SCAN+rVV10": 1.006, "rev-vdW-DF2": 0.867, "LDA": 0.847}, {"member": "+2 V/nm", "r²SCAN+rVV10": 0.837, "rev-vdW-DF2": 0.782, "LDA": 0.797, "HSE06": 1.144}], "agreement": {"margin": 0.003, "all methods": {"on_each_member's_sign": {"agree": 7, "disagree": 0}, "on_each_pair's_order": {"agree": 16, "disagree": 0, "too_close_to_tell": 5}}, "rev-vdW-DF2 against r²SCAN+rVV10": {"on_each_member's_sign": {"agree": 7, "disagree": 0}, "on_each_pair's_order": {"agree": 16, "disagree": 0, "too_close_to_tell": 5}, "mean_difference": -0.133, "mean_absolute_difference_as_percent_of_the_mean_size": 13.4, "mean_absolute_difference_in_changes_between_members_as_percent_of_their_mean_size": 51.9}, "LDA against r²SCAN+rVV10": {"on_each_member's_sign": {"agree": 7, "disagree": 0}, "on_each_pair's_order": {"agree": 16, "disagree": 0, "too_close_to_tell": 5}, "mean_difference": -0.151, "mean_absolute_difference_as_percent_of_the_mean_size": 15.3, "mean_absolute_difference_in_changes_between_members_as_percent_of_their_mean_size": 74.4}, "HSE06 against r²SCAN+rVV10": {"on_each_member's_sign": {"agree": 3, "disagree": 0}, "on_each_pair's_order": {"agree": 2, "disagree": 0, "too_close_to_tell": 1}, "mean_difference": 0.316, "mean_absolute_difference_as_percent_of_the_mean_size": 34.4, "mean_absolute_difference_in_changes_between_members_as_percent_of_their_mean_size": 10.7}}}]}